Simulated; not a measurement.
{"formula": "Ca3Ni6Sn5", "space_group": "Immm", "property": "Bader charges", "method": {"name": "r²SCAN, with Bader's analysis of the density", "program": "our DFT code", "known_error": "In our tests on over 100 crystals, our DFT code's and VASP's mean charges of an element differed by 0.01 e in the median, and by about 0.3 e at most, in perchlorates, where our DFT code's match a calculation with all the electrons."}, "notes": ["Sites are numbered by element in the order of the structure's list, and are given only where an element's atoms differ by 0.05 e or more.", "A Bader charge is not an oxidation state: in a salt it's usually smaller, and in an alloy it also counts how the atoms share the space.", "Our own script averages the atoms' charges, and gives any maximum of the density on a bond between two like atoms of a non-metal or metalloid to those atoms.", "Electrons between the atoms, as in an electride, count as an atom's unless the density has a maximum there.", "The values leave out spin–orbit coupling."], "values": {"mean_charges_e": {"Ca": 1.36, "Ni": -0.47, "Sn": -0.25}, "charges_of_unlike_sites_e": {"Ca1": 1.4, "Ca2": 1.34, "Ni1": -0.34, "Ni2": -0.53, "Sn1": -0.07, "Sn2": -0.3}, "mean_basin_volumes_Å3": {"Ca": 13.7, "Ni": 15.6, "Sn": 25.4}}, "structure": {"cell": {"a": 4.292, "b": 9.872, "c": 12.34}, "sites": [["Ca", "2a", 0, 0, 0], ["Ca", "4i", 0, 0, 0.3088], ["Ni", "4h", 0, 0.1818, 0.5], ["Ni", "8l", 0, 0.2809, 0.1095], ["Sn", "2d", 0.5, 0, 0.5], ["Sn", "8l", 0, 0.3314, 0.3273]], "relaxed_in": "r²SCAN", "starting_structure": "a guess, made by putting other elements into another crystal's structure, and relaxing or resizing it with learned potentials"}, "ground_state": {"method": "r²SCAN", "program": "our DFT code", "energy_above_hull_meV_per_atom": 9, "magnetic_order": "none"}, "run_times": {"this_property": ["Our DFT code, r²SCAN single point with Bader charges (14 atoms, 375 k-points): 21 s on 16 vCPUs (AMD EPYC)."]}}